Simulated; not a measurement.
{"series": "Single impacts of Ar on a free monolayer of h-BN, along the normal, aimed at a point 0.1 Å from the middle of the widest gap between the top atoms", "what_changes": "the impact's energy", "about": "These values are gathered from the members' own records, and the series may have further members that aren't given here. A pair of members is compared in the methods that have both. The methods disagree on it if two put it in opposite orders, each by more than any stated margin, and it's otherwise too close to tell if one is within that margin. Signs are counted likewise. A percentage is null where the mean size is within the margin. Agreement between methods doesn't show that they're right.", "quantities": [{"quantity": "the share of its energy that the projectile takes away, in %", "methods_and_checks": ["Each value is from one trajectory of a neutral atom into a slab at rest, by Born–Oppenheimer dynamics in VASP in the functional that is named. It hasn't been checked against measurements. The periodic cells are small, which can change what leaves and the damage. Such cells were tested against much larger ones with Ar, on a learned potential. Where either cell lost an atom off its top, both lost as many in about 70%. The counts of broken bonds differed by 28% of their mean. Bonds are judged by distance."], "members": [{"member": "15 eV", "note": "In r²SCAN: The Ar is reflected, and keeps 1.24 eV (8.3% of its energy). Nothing else leaves within 152 fs. No bond is left broken or new.", "r²SCAN": 8.3}, {"member": "25 eV", "note": "In r²SCAN: The Ar is reflected, and keeps 1.33 eV (5.3% of its energy). Nothing else leaves within 172 fs. No bond is left broken or new.", "r²SCAN": 5.3}, {"member": "35 eV", "note": "In r²SCAN: The Ar is reflected, and keeps 1.92 eV (5.5% of its energy). Nothing else leaves within 194 fs. No bond is left broken or new.", "r²SCAN": 5.5}, {"member": "50 eV", "note": "In r²SCAN: The Ar is reflected, and keeps 2.46 eV (4.9% of its energy). Nothing else leaves within 537 fs. No bond is left broken or new. Its own record lists a doubt.", "r²SCAN": 4.9}, {"member": "75 eV", "note": "In r²SCAN: The Ar goes right through the slab, and keeps 29.11 eV (38.8% of its energy). Nothing else leaves within 496 fs. No bond is left broken or new.", "r²SCAN": 38.8}]}, {"quantity": "the projectile's greatest depth beneath the host's highest atom, in Å", "methods_and_checks": ["Each value is from one trajectory of a neutral atom into a slab at rest, by Born–Oppenheimer dynamics in VASP in the functional that is named. It hasn't been checked against measurements."], "members": [{"member": "15 eV", "r²SCAN": -1.1}, {"member": "25 eV", "r²SCAN": -0.71}, {"member": "35 eV", "r²SCAN": -0.28}, {"member": "50 eV", "note": "Its own record lists a doubt.", "r²SCAN": 1.76}, {"member": "75 eV", "note": "It goes right through the slab."}]}, {"quantity": "the greatest kinetic energy of any of the slab's atoms, in eV", "methods_and_checks": ["Each value is from one trajectory of a neutral atom into a slab at rest, by Born–Oppenheimer dynamics in VASP in the functional that is named. It hasn't been checked against measurements."], "members": [{"member": "15 eV", "r²SCAN": 1.95}, {"member": "25 eV", "r²SCAN": 3.21}, {"member": "35 eV", "r²SCAN": 4.27}, {"member": "50 eV", "note": "Its own record lists a doubt.", "r²SCAN": 6.16}, {"member": "75 eV", "r²SCAN": 6.46}]}, {"quantity": "the potential energy at the step with the greatest force on the projectile, in eV", "methods_and_checks": ["Single points in VASP on structures from one r²SCAN trajectory for each member, counted from the slab at rest and the projectile far away. All the methods share those structures, and what an impact leaves is partly chance, so their agreement doesn't make a jump between members a trend. No such energy has been checked against a measurement."], "members": [{"member": "15 eV", "r²SCAN": 8.9, "r²SCAN+rVV10": 8.75, "PBEsol": 8.18, "RPBE": 9.22}, {"member": "25 eV", "r²SCAN": 13.08, "r²SCAN+rVV10": 12.93, "PBEsol": 12.08, "RPBE": 13.32}, {"member": "35 eV", "r²SCAN": 16.32, "r²SCAN+rVV10": 16.18, "PBEsol": 15.12, "RPBE": 16.5}, {"member": "50 eV", "note": "Its own record lists a doubt.", "r²SCAN": 19.16, "r²SCAN+rVV10": 19.01, "PBEsol": 17.77, "RPBE": 19.26}, {"member": "75 eV", "r²SCAN": 24.04, "r²SCAN+rVV10": 23.89, "PBEsol": 22.36, "RPBE": 24.02}], "agreement": {"margin": 0.2, "all methods": {"on_each_member's_sign": {"agree": 5, "disagree": 0}, "on_each_pair's_order": {"agree": 10, "disagree": 0}}, "r²SCAN+rVV10 against r²SCAN": {"on_each_member's_sign": {"agree": 5, "disagree": 0}, "on_each_pair's_order": {"agree": 10, "disagree": 0}, "mean_difference": -0.148, "mean_absolute_difference_as_percent_of_the_mean_size": 0.9, "mean_absolute_difference_in_changes_between_members_as_percent_of_their_mean_size": 0.1}, "PBEsol against r²SCAN": {"on_each_member's_sign": {"agree": 5, "disagree": 0}, "on_each_pair's_order": {"agree": 10, "disagree": 0}, "mean_difference": -1.2, "mean_absolute_difference_as_percent_of_the_mean_size": 7.3, "mean_absolute_difference_in_changes_between_members_as_percent_of_their_mean_size": 6.4}, "RPBE against r²SCAN": {"on_each_member's_sign": {"agree": 5, "disagree": 0}, "on_each_pair's_order": {"agree": 10, "disagree": 0}, "mean_difference": 0.164, "mean_absolute_difference_as_percent_of_the_mean_size": 1.1, "mean_absolute_difference_in_changes_between_members_as_percent_of_their_mean_size": 2.3}}}]}